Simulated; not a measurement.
{"formula": "LiY3SiS7", "space_group": "P6_3", "property": "effective masses", "method": {"name": "r²SCAN without spin–orbit coupling or phonons, as the bare bands' conductivity masses, averaged over each edge's carriers at 300 K", "program": "The DFT code and BoltzTraP2 26.3.1", "known_error": "In our tests against HSE06 with spin–orbit coupling, r²SCAN's mean masses were 8% off for the electrons of 12 semiconductors and 13% off for the holes of nine, which were mostly too light."}, "notes": ["A carrier's mass is the harmonic mean over directions.", "The distance to the next band is the least at one k-point, among the states within 0.1 eV of the edge.", "Coordinates of k are in the reciprocal axes of the conventional cell.", "The remaining notes are on the crystal's structure and ground state.", "The gap in r²SCAN is typically 20 to 30% too narrow, by our tests."], "values": {"electron_mass_mₑ": 0.9, "electron_masses_by_direction_mₑ": {"in the ab plane": 1.0, "along c": 0.74}, "electron_density_of_states_mass_mₑ": 1.3, "effective_density_of_conduction_states_at_300_K_per_cm3": 3.7e+19, "conduction_bottom_at": "K", "distance_to_the_next_conduction_band_eV": 0.35, "hole_mass_mₑ": 2.4, "hole_masses_by_direction_mₑ": {"in the ab plane": 3.1, "along c": 1.6}, "hole_density_of_states_mass_mₑ": 4.0, "effective_density_of_valence_states_at_300_K_per_cm3": 2e+20, "valence_top_at": "near k = (0, 0, 0.07)", "distance_to_the_next_valence_band_eV": 0.0}, "structure": {"cell": {"a": 9.818, "c": 5.747}, "sites": [["Li", "2a", 0, 0, 0], ["Y", "6c", 0.1339, 0.3592, 0.2817], ["Si", "2b", "1/3", "2/3", 0.8667], ["S", "2b", "1/3", "2/3", 0.5004], ["S", "6c", 0.0946, 0.2484, 0.7358], ["S", "6c", 0.1056, 0.5817, 0.0146]], "relaxed_in": "r²SCAN", "starting_structure": "a guess, made by putting other elements into another crystal's structure, and relaxing or resizing it with learned potentials"}, "ground_state": {"method": "r²SCAN", "program": "dft", "energy_above_hull_meV_per_atom": 0, "magnetic_order": "none"}, "run_times": {"this_property": ["r²SCAN single point with band energies, 6 runs (24 atoms, 36 k-points): from 8 s (bands at 20 k-points) to 2.5 min (bands at 320 k-points) on 16 vCPUs, summing to 5.8 min.", "BoltzTraP2, band interpolation and Boltzmann transport (24 atoms, 7 bands, 345 irreducible k-points): 12 s on 4 vCPUs (AMD EPYC).", "Together these used 93 vCPU-minutes."]}}